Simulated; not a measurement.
{"material": "R-3m Ba₃V₂O₈(01-12) on Pbca PdS₂(001)", "family": "junctions of semiconductors and insulators", "design": {"substrate": "PdS2", "film": "Ba3V2O8", "fit": 1}, "method": "One abrupt interface between two stoichiometric slabs in vacuum, at 0 K, with the film strained to the substrate. Indices are on the axes of each space group's standard setting. Each crystal was relaxed beforehand in r²SCAN+rVV10 in VASP. The learned potential PET-MAD ranked its faces and endings, and with D3 chose the arrangement, and but for magnetic metals and some other magnets set the film's thinning and inner displacements and each slab's far face, which DFT holds as they are. r²SCAN+rVV10 in our DFT code (PAW, 480 eV, dipole correction) relaxed up to 6 Å on each side of the interface, and the same atoms of each slab alone, for up to three pairs of endings. The values are those of the pair with the highest work of separation less the cost of its two cuts, which is the potential's less what the bare slabs gain in DFT. Band edges are those of the unstrained bulk crystals in HSE06, plus any spin–orbit shift from r²SCAN in VASP, lined up by the atoms' potentials in each slab's middle, and followed to the interface along any field there.", "check_against_measurements": {"summary": "The valence offsets were compared with published measurements on 103 pairs, whatever face was measured, and the conduction offsets on 40, many of them derived from measured gaps. They were 0.91 and 0.93 eV off (root mean square). Half of the valence offsets were within 0.38 eV, but 19 missed by over 1 eV, and the worst by 3.9 eV. Sorted afterwards, those with a face that is said to be made neutral by a partly filled plane, or with a warning of a field, did no better than predicting no change, and those with a gap of over 6 eV were about 1.2 eV off. The work and the dipole are unchecked. About a fifth of the library was added after this comparison: most of its magnets, ordered alloys and semimetals, every crystal of over 24 atoms, and those with Pr, Nd or a noble gas.", "properties": {"valence offset": {"bar": "missed, with a mean error in a change of 0.92 eV, against a bar of 0.35 and 1.76 for predicting no change", "least_change_taken_as_resolved": "0.95 eV"}, "conduction offset": {"bar": "missed, with a mean error in a change of 0.70 eV, against a bar of 0.35 and 1.42 for predicting no change", "least_change_taken_as_resolved": "0.95 eV"}}}, "known_limit": "Our DFT code often warns that a k-mesh, which is shifted off Γ, lacks the crystal's symmetry. For 107 bulk crystals with that warning, the HSE06 gaps were within 0.1 eV of VASP's. Its effect on the slabs is untested.", "warnings": ["Nothing tests how far the two crystals would react in time, or whether this interface could be grown. Other faces, endings or oxygen contents can give very different values."], "substrate": {"formula": "PdS2", "space_group": "Pbca", "lattice_lengths_A": [5.48, 5.559, 7.543], "face": "(001)", "cells_in_the_ending": 1, "outer_planes_before_relaxing": "S₂, Pd₂ at 0.6 Å, S₂ at 1.2 Å", "on_the_relaxed_bare_face": "each element's outermost atom lies at a depth of 0.0 Å for S and 0.7 Å for Pd", "hse06_gap_eV": 0.91, "r2scan_rvv10_gap_without_spin_orbit_coupling_eV": 0.12, "spin_orbit_coupling_included": true, "bare_ionisation_energy_eV": 5.35, "bare_electron_affinity_eV": 4.44}, "film": {"formula": "Ba3V2O8", "space_group": "R-3m", "lattice_lengths_A": [5.751, 5.751, 21.286], "face": "(01-12)", "cells_in_the_ending": 1, "outer_planes_before_relaxing": "BaO, O at 0.5 Å, V at 1.2 Å, BaO₄ at 2.1 Å", "on_the_relaxed_bare_face": "each element's outermost atom lies at a depth of 0.0 Å for O, 0.5 Å for Ba and 1.2 Å for V", "note": "The lattice lengths are the unstrained crystal's, and the bare levels the strained film's.", "hse06_gap_eV": 5.34, "r2scan_rvv10_gap_without_spin_orbit_coupling_eV": 4.16, "spin_orbit_coupling_included": true, "bare_ionisation_energy_eV": 6.74, "bare_electron_affinity_eV": 1.39}, "fit": "2 cells of Ba₃V₂O₈(01-12) on 3 of PdS₂(001), with [2-1-10] along [010], in 91.4 Å² and 212 atoms; the film is strained by +4.9% and −3.3% in the plane and −0.5% along its normal", "values": {"valence_offset_eV": -1.81, "conduction_offset_eV": 2.63, "work_of_separation_J_per_m2": 0.33, "shortest_distance_across_A": 2.77, "interface_dipole_eV": -0.42, "alignment": "straddling (type I), with the lower conduction edge in PdS₂ and the higher valence edge in PdS₂"}, "standard_errors": {}, "definitions": {"valence_offset_eV": "The film's valence edge less the substrate's.", "conduction_offset_eV": "The film's conduction edge less the substrate's.", "work_of_separation_J_per_m2": "The energy to part the interface into two relaxed slabs, with the film still strained.", "shortest_distance_across_A": "The shortest distance between an atom of the substrate and one of the film.", "interface_dipole_eV": "How far joining raises the film's levels against the substrate's, from where a common vacuum level puts them."}, "search": ["the learned potential PET-MAD, with D3's dispersion, relaxed 32 placings, and has a work of separation of 0.37 J/m² for this one", "PdS₂ ends, before relaxing and in one cell of its face, in S₂, Pd₂ at 0.6 Å, S₂ at 1.2 Å", "Ba₃V₂O₈ ends, before relaxing and in one cell of its face, in BaO, O at 0.5 Å, V at 1.2 Å, BaO₄ at 2.1 Å"], "other_endings": [], "bonding": "shortest distance across 2.77 Å (O–S, the film's atom first); contacts within 1.17 times their covalent radii and 0.7 Å of both atoms' shortest: Ba–S 3.3 per nm² at 3.21–3.72 Å, Ba–Pd 3.3 per nm² at 3.63–3.89 Å", "structure": {"cell_A": [[0.0, 5.559, 0.0], [-16.44, 0.0, 0.0], [0.0, 0.0, 53.76]], "symbols": "S S Pd Pd S S S S Pd Pd S S S S Pd Pd S S S S Pd Pd S S S S Pd Pd S S S S Pd Pd S S S S Pd Pd S S S S Pd Pd S S S S Pd Pd S S S S Pd Pd S S S S Pd Pd S S S S Pd Pd S S S S Pd Pd S S S S Pd Pd S S S S Pd Pd S S S S Pd Pd S S S S Pd Pd S S S S Pd Pd S S O Ba O V O O Ba O O V O Ba O O Ba O V O O Ba O O V O Ba O O Ba O V O O Ba O O V O Ba O O Ba O V O O Ba O O V O Ba O O Ba O V O O Ba O O V O Ba O O Ba O V O O Ba O O V O Ba O O Ba O V O O Ba O O V O Ba O O Ba O V O O Ba O O V O Ba O", "substrate_atoms": 108, "positions_from_the_learned_potential_A": [[-6.05, 4.93, 6.89], [-7.65, 2.15, 6.89], [-8.21, 5.54, 7.54], [-10.97, 2.76, 7.54], [-10.38, 0.6, 8.12], [-8.8, 3.38, 8.12], [-7.64, 0.61, 10.63], [-6.06, 3.39, 10.63], [-10.96, 0.0, 11.24], [-8.22, 2.78, 11.24], [-8.79, 4.95, 11.86], [-10.39, 2.17, 11.86], [-6.05, 4.95, 14.39], [-7.65, 2.17, 14.39], [-8.22, 0.0, 15.01], [-10.96, 2.78, 15.01], [-10.39, 0.61, 15.63], [-8.79, 3.39, 15.63], [-7.65, 0.61, 18.17], [-6.05, 3.39, 18.17], [-10.96, 0.0, 18.78], [-8.22, 2.78, 18.78], [-8.79, 4.95, 19.4], [-10.39, 2.17, 19.4], [-6.05, 4.95, 21.94], [-7.65, 2.17, 21.94], [-8.22, 5.56, 22.54], [-10.96, 2.78, 22.54], [-10.38, 0.62, 23.15], [-8.8, 3.39, 23.16], [-7.55, 0.65, 25.57], [-5.98, 3.42, 25.71], [-10.98, 0.06, 26.15], [-8.22, 2.82, 26.07], [-8.81, 4.97, 26.64], [-10.39, 2.23, 26.78], [-0.57, 4.93, 6.89], [-2.17, 2.15, 6.89], [-2.73, 5.54, 7.54], [-5.49, 2.76, 7.54], [-4.9, 0.6, 8.12], [-3.32, 3.38, 8.12], [-2.16, 0.61, 10.63], [-0.58, 3.39, 10.63], [-5.48, 0.0, 11.24], [-2.74, 2.78, 11.24], [-3.31, 4.95, 11.86], [-4.91, 2.17, 11.86], [-0.57, 4.95, 14.39], [-2.17, 2.17, 14.39], [-2.74, 0.0, 15.01], [-5.48, 2.78, 15.01], [-4.91, 0.61, 15.63], [-3.31, 3.39, 15.63], [-2.17, 0.61, 18.17], [-0.57, 3.39, 18.17], [-5.48, 0.0, 18.78], [-2.74, 2.78, 18.78], [-3.31, 4.95, 19.4], [-4.91, 2.17, 19.4], [-0.57, 4.95, 21.94], [-2.17, 2.17, 21.94], [-2.74, 5.56, 22.54], [-5.48, 2.78, 22.54], [-4.9, 0.62, 23.16], [-3.32, 3.39, 23.17], [-2.23, 0.62, 25.84], [-0.64, 3.41, 25.79], [-5.48, 0.03, 26.4], [-2.79, 2.79, 26.48], [-3.35, 4.95, 27.11], [-4.98, 2.21, 27.11], [-11.53, 4.93, 6.89], [-13.13, 2.15, 6.89], [-13.69, 5.54, 7.54], [-0.01, 2.76, 7.54], [-15.86, 0.6, 8.12], [-14.28, 3.38, 8.12], [-13.12, 0.61, 10.63], [-11.54, 3.39, 10.63], [0.0, 0.0, 11.24], [-13.7, 2.78, 11.24], [-14.27, 4.95, 11.86], [-15.87, 2.17, 11.86], [-11.53, 4.95, 14.39], [-13.13, 2.17, 14.39], [-13.7, 0.0, 15.01], [0.0, 2.78, 15.01], [-15.87, 0.61, 15.63], [-14.27, 3.39, 15.63], [-13.13, 0.61, 18.17], [-11.53, 3.39, 18.17], [0.0, 0.0, 18.78], [-13.7, 2.78, 18.78], [-14.27, 4.95, 19.4], [-15.87, 2.17, 19.4], [-11.53, 4.95, 21.94], [-13.13, 2.17, 21.94], [-13.7, 0.0, 22.55], [-0.0, 2.78, 22.55], [-15.87, 0.61, 23.18], [-14.28, 3.4, 23.16], [-13.17, 0.65, 25.69], [-11.58, 3.45, 25.57], [-0.02, 0.01, 26.35], [-13.73, 2.83, 26.26], [-14.28, 4.97, 26.95], [-15.84, 2.18, 26.94], [-14.93, 3.91, 46.87], [-15.68, 1.11, 46.33], [-3.98, 3.91, 46.07], [-13.8, 3.9, 45.59], [-0.95, 2.46, 44.83], [-0.95, 5.33, 44.85], [-3.35, 1.11, 44.64], [-14.07, 5.31, 44.61], [-14.06, 2.48, 44.62], [-1.17, 3.9, 43.93], [-2.73, 3.91, 43.22], [-15.76, 1.11, 42.81], [-16.41, 3.91, 42.7], [-4.5, 1.11, 42.26], [-13.38, 3.89, 42.11], [-1.72, 1.14, 41.71], [-3.28, 1.13, 41.04], [-15.09, 5.28, 40.39], [-15.15, 2.45, 40.42], [-1.08, 3.9, 40.22], [-3.5, 2.51, 40.05], [-3.46, 5.33, 40.02], [-15.32, 1.1, 39.39], [-0.44, 1.13, 38.69], [-13.48, 3.9, 38.36], [-14.1, 1.08, 38.18], [-2.29, 3.93, 37.76], [-2.91, 1.11, 37.58], [-15.95, 3.86, 37.26], [-1.06, 3.91, 36.56], [-4.66, 2.5, 35.9], [-4.71, 5.23, 35.93], [-15.3, 1.12, 35.73], [-1.29, 5.29, 35.56], [-1.25, 2.55, 35.53], [-4.89, 3.88, 34.9], [-14.68, 3.86, 34.26], [-2.99, 1.11, 33.83], [-3.68, 3.91, 33.68], [-16.37, 1.15, 33.24], [-0.61, 3.93, 33.08], [-13.62, 1.05, 32.63], [-15.2, 1.16, 31.98], [-2.43, 5.26, 31.2], [-2.24, 2.5, 31.5], [-4.79, 3.77, 31.26], [-15.39, 2.62, 31.11], [-15.48, 5.32, 31.04], [-2.57, 1.23, 30.37], [-4.15, 1.5, 29.86], [-0.67, 3.99, 29.5], [-1.44, 1.3, 29.12], [-6.71, 3.91, 46.87], [-7.46, 1.11, 46.33], [-12.2, 3.91, 46.07], [-5.58, 3.9, 45.59], [-9.17, 2.46, 44.83], [-9.17, 5.33, 44.85], [-11.57, 1.11, 44.64], [-5.85, 5.31, 44.61], [-5.84, 2.48, 44.62], [-9.39, 3.9, 43.93], [-10.95, 3.91, 43.22], [-7.54, 1.11, 42.81], [-8.19, 3.91, 42.7], [-12.72, 1.11, 42.26], [-5.16, 3.89, 42.11], [-9.93, 1.14, 41.71], [-11.5, 1.13, 41.04], [-6.87, 5.28, 40.39], [-6.93, 2.45, 40.42], [-9.3, 3.9, 40.22], [-11.72, 2.51, 40.05], [-11.68, 5.33, 40.02], [-7.1, 1.1, 39.39], [-8.66, 1.13, 38.69], [-5.26, 3.9, 38.36], [-5.88, 1.08, 38.18], [-10.51, 3.93, 37.76], [-11.13, 1.11, 37.58], [-7.73, 3.86, 37.26], [-9.28, 3.91, 36.56], [-12.88, 2.5, 35.9], [-12.93, 5.23, 35.93], [-7.08, 1.12, 35.73], [-9.51, 5.29, 35.56], [-9.47, 2.55, 35.53], [-13.11, 3.88, 34.9], [-6.46, 3.85, 34.27], [-11.22, 1.12, 33.81], [-11.9, 3.9, 33.68], [-8.18, 1.07, 33.27], [-8.83, 3.86, 33.12], [-5.42, 1.11, 32.77], [-6.97, 1.06, 32.05], [-10.45, 5.29, 31.53], [-10.72, 2.51, 31.19], [-13.02, 4.06, 31.24], [-7.21, 2.48, 31.14], [-7.15, 5.17, 31.16], [-10.74, 0.97, 30.36], [-12.23, 0.59, 29.7], [-8.83, 3.76, 29.6], [-9.48, 0.97, 29.23]], "relaxed_positions_A": [[-6.05, 4.93, 6.89], [-7.65, 2.15, 6.89], [-8.21, 5.54, 7.54], [-10.97, 2.76, 7.54], [-10.38, 0.6, 8.12], [-8.8, 3.38, 8.12], [-7.64, 0.61, 10.63], [-6.06, 3.39, 10.63], [-10.96, 0.0, 11.24], [-8.22, 2.78, 11.24], [-8.79, 4.95, 11.86], [-10.39, 2.17, 11.86], [-6.05, 4.95, 14.39], [-7.65, 2.17, 14.39], [-8.22, 0.0, 15.01], [-10.96, 2.78, 15.01], [-10.39, 0.61, 15.63], [-8.79, 3.39, 15.63], [-7.65, 0.61, 18.17], [-6.05, 3.39, 18.17], [-10.96, 0.0, 18.78], [-8.22, 2.78, 18.78], [-8.79, 4.95, 19.4], [-10.39, 2.17, 19.4], [-6.05, 4.95, 21.94], [-7.65, 2.17, 21.94], [-8.22, 5.56, 22.56], [-10.96, 2.78, 22.56], [-10.38, 0.62, 23.17], [-8.8, 3.4, 23.17], [-7.56, 0.65, 25.59], [-5.99, 3.41, 25.71], [-10.98, 0.06, 26.18], [-8.23, 2.8, 26.09], [-8.82, 4.96, 26.66], [-10.4, 2.23, 26.83], [-0.57, 4.93, 6.89], [-2.17, 2.15, 6.89], [-2.73, 5.54, 7.54], [-5.49, 2.76, 7.54], [-4.9, 0.6, 8.12], [-3.32, 3.38, 8.12], [-2.16, 0.61, 10.63], [-0.58, 3.39, 10.63], [-5.48, 0.0, 11.24], [-2.74, 2.78, 11.24], [-3.31, 4.95, 11.86], [-4.91, 2.17, 11.86], [-0.57, 4.95, 14.39], [-2.17, 2.17, 14.39], [-2.74, 0.0, 15.01], [-5.48, 2.78, 15.01], [-4.91, 0.61, 15.63], [-3.31, 3.39, 15.63], [-2.17, 0.61, 18.17], [-0.57, 3.39, 18.17], [-5.48, 0.0, 18.78], [-2.74, 2.78, 18.78], [-3.31, 4.95, 19.4], [-4.91, 2.17, 19.4], [-0.57, 4.95, 21.94], [-2.17, 2.17, 21.94], [-2.74, 5.56, 22.55], [-5.48, 2.78, 22.56], [-4.9, 0.61, 23.18], [-3.31, 3.39, 23.19], [-2.24, 0.61, 25.87], [-0.65, 3.41, 25.8], [-5.48, 0.02, 26.41], [-2.8, 2.78, 26.51], [-3.35, 4.94, 27.14], [-4.99, 2.2, 27.14], [-11.53, 4.93, 6.89], [-13.13, 2.15, 6.89], [-13.69, 5.54, 7.54], [-0.01, 2.76, 7.54], [-15.86, 0.6, 8.12], [-14.28, 3.38, 8.12], [-13.12, 0.61, 10.63], [-11.54, 3.39, 10.63], [0.0, 0.0, 11.24], [-13.7, 2.78, 11.24], [-14.27, 4.95, 11.86], [-15.87, 2.17, 11.86], [-11.53, 4.95, 14.39], [-13.13, 2.17, 14.39], [-13.7, 0.0, 15.01], [0.0, 2.78, 15.01], [-15.87, 0.61, 15.63], [-14.27, 3.39, 15.63], [-13.13, 0.61, 18.17], [-11.53, 3.39, 18.17], [0.0, 0.0, 18.78], [-13.7, 2.78, 18.78], [-14.27, 4.95, 19.4], [-15.87, 2.17, 19.4], [-11.53, 4.95, 21.94], [-13.13, 2.17, 21.94], [-13.7, 0.0, 22.56], [-0.0, 2.78, 22.55], [-15.87, 0.61, 23.19], [-14.28, 3.4, 23.17], [-13.17, 0.65, 25.69], [-11.58, 3.45, 25.57], [-0.03, 0.01, 26.36], [-13.73, 2.83, 26.25], [-14.29, 4.97, 26.95], [-15.84, 2.18, 26.95], [-14.88, 3.91, 46.85], [-15.63, 1.11, 46.31], [-3.93, 3.91, 46.05], [-13.75, 3.9, 45.57], [-0.9, 2.46, 44.81], [-0.9, 5.32, 44.83], [-3.31, 1.11, 44.62], [-14.02, 5.31, 44.59], [-14.02, 2.48, 44.6], [-1.13, 3.9, 43.91], [-2.68, 3.9, 43.2], [-15.71, 1.11, 42.79], [-16.36, 3.9, 42.68], [-4.45, 1.11, 42.24], [-13.34, 3.89, 42.09], [-1.67, 1.14, 41.69], [-3.23, 1.13, 41.03], [-15.04, 5.28, 40.37], [-15.1, 2.45, 40.4], [-1.03, 3.9, 40.2], [-3.45, 2.5, 40.03], [-3.41, 5.33, 40.0], [-15.28, 1.1, 39.37], [-0.4, 1.13, 38.67], [-13.43, 3.9, 38.34], [-14.05, 1.08, 38.16], [-2.24, 3.93, 37.74], [-2.86, 1.11, 37.56], [-15.9, 3.86, 37.24], [-1.02, 3.9, 36.54], [-4.61, 2.5, 35.88], [-4.67, 5.23, 35.91], [-15.26, 1.12, 35.71], [-1.24, 5.28, 35.54], [-1.2, 2.55, 35.51], [-4.84, 3.88, 34.88], [-14.62, 3.86, 34.21], [-2.96, 1.11, 33.81], [-3.61, 3.91, 33.68], [-16.39, 1.14, 33.22], [-0.58, 3.92, 33.1], [-13.62, 1.06, 32.63], [-15.2, 1.15, 31.97], [-2.44, 5.29, 31.18], [-2.25, 2.51, 31.42], [-4.8, 3.79, 31.3], [-15.4, 2.61, 31.08], [-15.47, 5.31, 31.04], [-2.59, 1.23, 30.32], [-4.16, 1.5, 29.77], [-0.69, 3.97, 29.55], [-1.45, 1.28, 29.06], [-6.66, 3.91, 46.85], [-7.41, 1.11, 46.31], [-12.15, 3.91, 46.05], [-5.53, 3.9, 45.57], [-9.12, 2.46, 44.81], [-9.12, 5.32, 44.83], [-11.53, 1.11, 44.62], [-5.8, 5.31, 44.59], [-5.8, 2.48, 44.6], [-9.35, 3.9, 43.91], [-10.9, 3.9, 43.2], [-7.49, 1.11, 42.79], [-8.14, 3.9, 42.68], [-12.67, 1.11, 42.24], [-5.12, 3.89, 42.09], [-9.89, 1.14, 41.69], [-11.45, 1.13, 41.03], [-6.82, 5.28, 40.37], [-6.88, 2.45, 40.4], [-9.25, 3.9, 40.2], [-11.67, 2.5, 40.03], [-11.63, 5.33, 40.0], [-7.06, 1.1, 39.37], [-8.62, 1.13, 38.67], [-5.21, 3.9, 38.34], [-5.83, 1.08, 38.16], [-10.46, 3.93, 37.74], [-11.08, 1.11, 37.56], [-7.68, 3.86, 37.24], [-9.24, 3.9, 36.54], [-12.83, 2.5, 35.88], [-12.89, 5.23, 35.91], [-7.04, 1.12, 35.71], [-9.46, 5.28, 35.54], [-9.42, 2.55, 35.51], [-13.06, 3.88, 34.88], [-6.4, 3.86, 34.21], [-11.19, 1.12, 33.79], [-11.84, 3.9, 33.67], [-8.18, 1.07, 33.24], [-8.8, 3.87, 33.14], [-5.4, 1.11, 32.73], [-6.96, 1.06, 32.02], [-10.44, 5.26, 31.44], [-10.72, 2.47, 31.2], [-13.03, 4.03, 31.27], [-7.2, 2.48, 31.11], [-7.15, 5.18, 31.13], [-10.76, 0.97, 30.32], [-12.27, 0.62, 29.66], [-8.86, 3.76, 29.64], [-9.52, 1.01, 29.15]], "largest_force_eV_per_A": 0.06}, "run_times": ["structure search with the learned potential PET-MAD and D3 (212 atoms): 347 s on 16 vCPUs (Intel Xeon).", "r²SCAN+rVV10 potentials and edges of a bulk crystal in our DFT code, 2 runs (12 to 13 atoms): 5 to 6 s each on 16 vCPUs (AMD EPYC).", "HSE06 band edges of a bulk crystal in our DFT code, 2 runs (12 to 13 atoms): 8 to 21 s each on 16 vCPUs (AMD EPYC).", "r²SCAN+rVV10 relaxation of a slab in our DFT code, 3 runs (104 to 212 atoms): 165 to 1,296 s each on 16 vCPUs (AMD EPYC, Intel Xeon).", "r²SCAN+rVV10 single point of a slab in our DFT code, 3 runs (104 to 212 atoms): 58 to 282 s each on 16 vCPUs (AMD EPYC)."]}